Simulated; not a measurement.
{"property": "ideal shear strength", "host": "ZrB2", "host_structure": "AlB2-type", "load": "shear on (1 0 -1 1) along [-1 2 -1 0]", "series": ["Ideal strengths of AlB2-type ZrB2", "The ideal strength of AlB2-type crystals in shear on (1 0 -1 1) along [-1 2 -1 0]"], "definition": "The crystal's (1 0 -1 1) planes, whose normal is z, are sheared evenly towards [-1 2 -1 0], which is x, with its atoms and the other five stresses relaxed. The ideal strength is the first peak of the true stress against the engineering strain, along a path that keeps the cell's periodicity and the symmetry that the load leaves. It is an upper bound for a crystal with no defects, and real ones usually fail far below it.", "method": "r²SCAN, PBEsol and RPBE each relaxed the crystal and followed its own path, in VASP 6.6.1 (a patched build), in a cell of 3 atoms with 6,859 k-points and Methfessel–Paxton smearing of 0.2 eV. All values are from plane waves to 600 eV and the PAW datasets Zr_sv_GW and B_GW. Stresses were corrected for the basis's Pulay stress. An optimiser of ours relaxed whatever the load's symmetry leaves free, until what was left should change the stress by about 1% or 0.02 GPa, though a point, even the peak, can be some 6% high where the crystal is about to give way. The highest point was then nudged, within that symmetry, and relaxed again more tightly. A fall of under 2% or 0.12 GPa isn't counted as a peak. The peak is the highest calculated point, so its strain can be off by half a step, and its stress can be about 2% low. The runs had no spin, and at the highest stress a start from parallel moments found no lower state. r²SCAN's path was tested near its highest stress, and further back if it was unstable there. The test took the phonons by finite displacements (Phonopy), at the 8 wavevectors of a supercell of 24 atoms with 240 k-points, and long waves in every direction from the elastic constants under that stress. It misses instabilities at other wavevectors, and any that has healed by that strain. Wavevectors are in the conventional cell's reciprocal vectors. There is no spin–orbit coupling, zero-point motion or temperature.", "known_errors": "On the cases calculated so far, the main method missed its check against published measurements, most of them taken from abstracts or at second hand: a crystal's lowest limit in shear differed from the stress at an indenter's first pop-in by 38% (1.9 GPa) at the median of 22 crystals, and was the higher in 12, and the order was right in 83% of the pairs whose measurements differ by over 30%. In a sample of cases, a finer k-mesh with less smearing moved most peaks by under 1%, but several metals' by up to 7%. Where a curve pauses, the mesh can also decide whether that pause counts as the first peak, and so change the value severalfold. Single points in a second code, our DFT code, on the same structures gave most peak stresses within 2%, and all over 1 GPa within 6%. A metal's first slope is less certain than its peak. ", "peak_stress_GPa": {"r2SCAN": 46.9, "PBEsol": 47.4, "RPBE": 43.5}, "agreement": "The methods span 3.9 GPa, or 8% of their mean size.", "strain_at_the_peak_percent": {"r2SCAN": 28.0, "PBEsol": 26.5, "RPBE": 27.4}, "how_the_path_ends": {"r2SCAN, PBEsol and RPBE": "The stress passes through a smooth peak."}, "earlier_instability": "In r²SCAN no tested phonon or long wave is clearly unstable at a strain of 24.5%, where the stress is 96% of its highest.", "peak_stress_over_modulus_under_this_load_r2SCAN": 0.181, "unstrained_crystal": {"space_group": "P6/mmm (191)", "conventional_cell_to_which_the_indices_refer": {"r2SCAN": {"a_ang": 3.168, "c_ang": 3.551, "gamma": 120.0}, "PBEsol": {"a_ang": 3.156, "c_ang": 3.508, "gamma": 120.0}, "RPBE": {"a_ang": 3.187, "c_ang": 3.56, "gamma": 120.0}}, "modulus_under_this_load_from_the_elastic_constants_r2SCAN_GPa": 259, "the_same_from_a_parabola_through_the_path's_first_three_points_r2SCAN_GPa": 259, "structure_r2SCAN": {"cell_ang": [[-1.584, -1.677, 2.171], [3.168, 0.0, 0.0], [0.0, 2.811, 2.171]], "atoms_ang": ["Zr 0.000 0.000 0.000", "B 1.584 0.846 1.809", "B 0.000 0.287 2.533"]}}, "path_r2SCAN": {"columns": ["strain_percent", "stress_GPa", "energy_meV_per_atom", "volume_change_percent", "strain_along_z_percent", "the_Zr–B_bond_that_stretches_most_ang"], "rows": ["0.0 | 0.0 | 0.0 | 0.0 | 0.0 | 2.549", "1.4 | 3.62 | 1.6 | 0.0 | 0.0 | 2.564", "3.5 | 9.01 | 10.1 | 0.1 | 0.1 | 2.589", "7.0 | 17.7 | 40.2 | 0.4 | 0.3 | 2.632", "10.5 | 25.7 | 89.1 | 1.0 | 0.8 | 2.682", "14.0 | 32.5 | 154.5 | 1.8 | 1.4 | 2.734", "17.5 | 38.1 | 233.8 | 2.8 | 2.2 | 2.79", "21.0 | 42.3 | 323.9 | 4.0 | 3.1 | 2.848", "24.5 | 45.2 | 421.7 | 5.4 | 4.3 | 2.908", "26.9 | 46.4 | 491.0 | 6.4 | 5.2 | 2.951", "28.0 | 46.9 | 529.7 | 6.6 | 5.8 | 3.0", "28.9 | 45.8 | 561.8 | 6.7 | 6.4 | 3.056", "29.3 | 44.0 | 577.6 | 6.8 | 6.9 | 3.09", "29.8 | 7.41 | 532.8 | 13.9 | 15.9 | 3.345"]}, "tests_of_stability_r2SCAN": {"columns": ["strain_percent", "lowest_phonon", "stiffness_of_the_softest_long_wave_GPa"], "rows": ["24.5 | 2.90 THz at q = (0.5, 0, 0.5) | 42.1"]}, "path_PBEsol_strain_percent_and_stress_GPa": "0.0 0.0; 1.4 3.7; 3.5 9.22; 7.0 18.1; 10.5 26.3; 14.0 33.4; 17.5 39.3; 21.0 43.8; 24.5 46.8; 26.5 47.4; 28.0 47.2; 28.9 46.5; 29.8 45.1; 31.5 7.68", "path_RPBE_strain_percent_and_stress_GPa": "0.0 0.0; 1.4 3.41; 3.5 8.48; 7.0 16.7; 10.5 24.1; 14.0 30.6; 17.5 35.8; 21.0 39.8; 24.5 42.5; 26.7 43.4; 27.4 43.5; 28.0 43.5; 28.9 42.6; 29.8 8.15; 31.5 5.39", "at_the_highest_stress_r2SCAN": {"space_group": "P-1 (2)", "stresses_xx_yy_zz_yz_xz_xy_GPa_tension_positive": [0.03, 0.04, 0.04, -0.03, 46.9, -0.04], "bonds_in_the_cell_with_their_lengths_unstrained_and_here_ang": ["2 Zr–B: 2.55 to 3.00", "1 B–B: 1.83 to 2.04", "2 Zr–B: 2.55 to 2.78", "1 B–B: 1.83 to 1.91", "2 Zr–B: 2.55 to 2.62", "2 Zr–B: 2.55 to 2.58", "2 Zr–B: 2.55 to 2.46", "2 Zr–B: 2.55 to 2.40", "1 B–B: 1.83 to 1.68"], "structure": {"cell_ang": [[-1.003, -1.633, 2.297], [3.185, 0.0, 0.0], [0.639, 2.864, 2.297]], "atoms_ang": ["Zr 0.000 0.000 0.000", "B 2.104 0.921 1.929", "B 0.717 0.310 2.664"]}}, "run_times": ["r²SCAN relaxation of the crystal, in VASP (3 atoms): 232 s on 16 vCPUs (AMD EPYC).", "r²SCAN relaxations along the path, in VASP, 10 runs (3 atoms): 827 to 9,447 s each on 16 vCPUs (AMD EPYC).", "r²SCAN single point at the peak, and a trial of moments, in VASP (3 atoms): 1,207 s on 16 vCPUs (AMD EPYC).", "r²SCAN phonons and stiffness of the unstrained crystal, in VASP (24 atoms): 860 s on 32 vCPUs (AMD EPYC).", "r²SCAN phonons and stiffness of the strained crystal, in VASP (24 atoms): 5,659 s on 32 vCPUs (AMD EPYC).", "PBEsol relaxation of the crystal, in VASP (3 atoms): 47 s on 16 vCPUs (AMD EPYC).", "PBEsol relaxations along the path, in VASP, 3 runs (3 atoms): 747 to 1,309 s each on 16 vCPUs (AMD EPYC, Intel Xeon).", "RPBE relaxation of the crystal, in VASP (3 atoms): 37 s on 16 vCPUs (AMD EPYC).", "RPBE relaxations along the path, in VASP, 4 runs (3 atoms): 739 to 1,678 s each on 16 vCPUs (AMD EPYC, Intel Xeon)."]}